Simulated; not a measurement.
{"film": "amorphous In₂O₃", "defect": "one H in an oxygen vacancy", "series": "Single H atoms in oxygen vacancies in amorphous In₂O₃, from site to site", "method": "Plane-wave PAW DFT in our DFT code, at the one k-point (¼, ¼, ¼) and at the film's own fixed lattice. r²SCAN found the structures, with the middle of a smooth cutoff at 330 eV in the searches and then at 540 eV. HSE06, DD-PBE0 and HISS are single points at those structures, at 510 eV. DD-PBE0 has 1/ε∞ = 0.243 of exact exchange, by the film's calculated ε∞, and HISS is a double range-separated hybrid. An even number of electrons was relaxed without spin, and then tested for a lower magnetic state in r²SCAN, but in the hybrids only at saddles with a narrow gap. \"HSE06, relaxed\" is no single point, but has each structure converged again in HSE06. At each charge DFT relaxed starting structures about the site, and for a full shell that stayed there a learned potential proposed more. The lowest form at the site was taken, which needn't be the lowest in the cell. Where hops were searched, it then settled, step by step, into any lower minimum that it reaches with its electrons kept, either over less than 0.2 eV or, if that minimum is no hop away, by a way no higher than its lowest hop. Values are for the settled form unless they say otherwise. Only forms with the H on metal were searched, and a hydroxyl beside trapped electrons may lie lower. Further electrons count as the defect's if a metal within 4.2 Å of the H has a good share of them, so their trap may be a new bond beside it. Some starts at −1 moved metals or an O by 1 to 3 Å to make room for one, and how fast such a form arises is unknown. The learned potential followed up only the first round of those starts, and only where that gave a new or lower form. A hop moves an O or H by over 1.5 Å to another site, or changes what an H is bonded to. It keeps any trapped electrons at every minimum and saddle on its way, and in r²SCAN has a barrier back of at least 0.15 eV. Its barrier is r²SCAN's highest saddle over the start, with no zero-point energy or correction for images. Where it has several, those within 0.1 eV of that one were tested too, and some lower ones, as where its prefactor is large. Its rate adds the waiting time over any of them that lengthens the wait by a quarter or more in some method. An untested one may still be the slowest. A rate is along that one way, and counts no time in any minimum but the start. A hop's end may fall further. A single hop may be undone, so these aren't the activation energies of diffusion. Climbing-image nudged elastic bands (NEBs) ran towards the likeliest neighbouring minima. A saddle was sought at each hump, and any that converged was relaxed down both sides, until saddles, or NEBs with no hump, joined the two ends, or a few rounds had run. The lowest hops found are given, with each sort of end in turn. Rates are from harmonic transition-state theory with quantum modes and no thermal expansion, times Skodje and Truhlar's tunnelling factor for a parabolic barrier. A prefactor is one saddle's rate divided by exp(−barrier/kT), so it includes the zero-point energy, which the barrier leaves out. Every method's rate has r²SCAN's prefactor, in which any other mode within 15 cm⁻¹ of zero counts as 15. The modes are the whole cell's, at the lower cutoff. Structures and charges are r²SCAN's. In, Ga and Zn count as bonded to O within 2.65, 2.35 and 2.5 Å, and to H within 2.45, 2.2 and 2.25. A bond to O is broken or made if it passes that by 0.15 Å on both sides. Coordinates are in Å from the O, the vacant site, the H or the middle of two H.", "film's_making": "The film is modelled by 7 cubic, periodic and stoichiometric cells of 180 atoms, with no surface and no hydrogen of their own. A learned potential cooled each from a melt, at 30 K/ps from 1,900 to 700 K, at no pressure. Most compositions were cooled more slowly, but those like this one then tend to crystallise. 5 more of this film's cells were dropped for beginning to crystallise. r²SCAN relaxed the cells to zero pressure, though a cube keeps a shear stress of about 1 GPa, and aged them: it put a vacancy (neutral, and +2) or a proton at each O, or a hydride beside each metal atom, relaxed, undid that and relaxed again, and kept any form that was over 0.04 eV lower with no O–O or metal–metal bond. A wider search can still find lower ones. A sputtered or ALD film isn't made so, and its structure may differ.", "known_errors": "At 34 sites r²SCAN's search was repeated with twice the effort and another seed. Of their 50 lowest barriers, 37 stayed within 0.05 eV. The rest moved by a median of 24%, and three several-fold, mostly as the defect began in another form. At the full cutoff and with opposite finite differences, 12 hops' r²SCAN prefactors moved by 0.08 of a decade (root mean square; 20%), but the harmonic approximation itself wasn't tested. Converged again in cells eight times as large, in r²SCAN at the lower cutoff, 61 barriers moved by 0.10 eV (root mean square; 12% of their mean), and most where the defect rearranges the film widely. Nine more had saddles whose filled level lay over r²SCAN's conduction edge or within 0.3 eV of it, and at least four of those ionised. Even with their electrons kept at the defect, the nine fell by 25% on average (17% in HSE06 at those structures), and two by over 75%. At the same structures, 31 r²SCAN barriers differed in VASP by 0.05 eV (root mean square; 6%). Against the RPA at the same structures, 36 barriers of defects with H were on average 12% lower in r²SCAN, and 7 to 8% in HSE06 and DD-PBE0, while HISS's scattered by 12%. For 24 of bare vacancies, the root mean square difference was 5% in HSE06 and DD-PBE0, 10% in r²SCAN and 14% in HISS.", "lab_check": "We found no measured barrier or rate that is known to be this defect's, so these values are unchecked. Models of films' anneals and transistors' drift that were built on like calculations have missed their tests against measurements.", "cell": {"atoms": "In72 O108", "side_Å": 13.43, "film's_density_g/cm³": 6.77}, "site": "cell 5, site 153 (In4), an O that was chosen at random, apart from its cell's others", "charges": [{"charge": "+1", "start": {"vacant_O_site_in_the_perfect_film": {"its_metals_(and_how_many_O_each_has)": "In at 2.17 Å (6 O), In at 2.18 Å (6 O), In at 2.29 Å (6 O), In at 2.37 Å (6 O)", "Bader_charge_e": -1.29, "electron's_potential_energy_over_the_mean_at_O_eV": 0.49}, "hydrogen_is": "H on metal", "hydrogen": [{"nearest_O_Å": 2.581, "its_metals": "In at 1.85 Å (5 O), In at 2.02 Å (5 O)", "Bader_charge_e": -0.47}]}, "search": "61 relaxations at neighbouring places, 8 NEBs and 8 saddles", "ionising": "It can give electrons to the conduction band, as it becomes a hydroxyl. In r²SCAN the lowest such way found has its top 0.82 eV over the start. That is only an upper bound, and has no rate, since the band lies well over its true edge at this k-point. That way is lower than any hop that was found at this charge, so in r²SCAN it would probably ionise first.", "hops": [{"hop": "H moves among the metals", "saddles_on_the_way": 1, "H_moves_Å": [4.02], "film's_change": {"furthest_move": "O by 0.85 Å", "move_over_0.5_Å": "3 O"}, "saddle": {"its_unstable_mode_moves_most": "H", "hydrogen": [{"nearest_O_Å": 2.361, "its_metals": "In at 2.02 Å (5 O), In at 2.21 Å (4 O)", "Bader_charge_e": -0.44}], "atoms_within_3.5_Å_of_the_moving_H_xyz": "H 0.00 0.00 0.00; In -1.60 -0.50 -1.11; In 1.29 -1.52 -0.97; O 0.14 -0.43 -2.32; O -0.12 0.43 2.35; O -0.51 -2.39 -0.12; In -0.26 -1.60 1.91; O 1.78 -1.31 1.20; O -2.15 1.42 -0.26; In 1.72 1.07 1.67; O 1.26 2.59 -0.03; In -0.67 2.87 -0.73; In -2.87 0.59 1.58", "imaginary_wavenumber_cm⁻¹": 224}, "end": {"hydrogen_is": "H on metal", "hydrogen": [{"nearest_O_Å": 2.379, "its_metals": "In at 1.87 Å (5 O), In at 1.98 Å (5 O), In at 2.29 Å (5 O)", "Bader_charge_e": -0.46}]}, "end_over_the_start_eV": {"r²SCAN": 0.93, "HSE06": 0.93, "DD-PBE0": 0.93, "HISS": 1.05, "HSE06, relaxed": 0.94}, "barrier_eV": {"r²SCAN": 1.35, "HSE06": 1.33, "DD-PBE0": 1.33, "HISS": 1.5, "HSE06, relaxed": 1.33}, "barrier's_range_across_methods": {"eV": 0.17, "percent_of_their_mean": 12}, "repeats": [{"method": "Exact exchange with RPA correlation in our DFT code, on r²SCAN's orbitals, with a screening cutoff of 200 eV and at the same k-point and structures. The program warns of so coarse a mesh, but in one InGaZnO₄ cell a 2×2×2 one moved a level and two barriers by under 0.01 eV (about 1% of a barrier).", "barrier_eV": 1.36}], "zero-point_change_eV": -0.02, "rates": {"100 °C": {"prefactor_THz": 3.0, "log10_of_the_rate_per_second": {"r²SCAN": -5.7, "HSE06": -5.5, "DD-PBE0": -5.5, "HISS": -7.7, "HSE06, relaxed": -5.4}, "range_in_decades": 2.3, "H's_rate_over_D's": 1.3}, "250 °C": {"prefactor_THz": 2.5, "log10_of_the_rate_per_second": {"r²SCAN": -0.6, "HSE06": -0.4, "DD-PBE0": -0.4, "HISS": -2.0, "HSE06, relaxed": -0.4}, "range_in_decades": 1.6, "H's_rate_over_D's": 1.2}, "400 °C": {"prefactor_THz": 2.3, "log10_of_the_rate_per_second": {"r²SCAN": 2.3, "HSE06": 2.4, "DD-PBE0": 2.4, "HISS": 1.2, "HSE06, relaxed": 2.4}, "range_in_decades": 1.3, "H's_rate_over_D's": 1.2}}}]}], "note_on_the_runs": "A run of rough relaxations has up to four, with the time of all and the steps of the longest.", "run_times": ["rough r²SCAN relaxations of a search, in our DFT code, 18 runs (180 atoms): 363 to 723 s each on 8 vCPUs (AMD EPYC).", "rough r²SCAN bands, with their saddles and descents, in our DFT code, 8 runs (180 atoms): 114 to 1,843 s each on 8 vCPUs (AMD EPYC).", "r²SCAN saddle search and single point, in our DFT code, 2 runs (180 atoms): 430 to 835 s each on 8 vCPUs (AMD EPYC).", "single points in HSE06, DD-PBE0, HISS, with the search for lower states, in our DFT code, 2 runs (180 atoms): 48 to 54 s each on one H200.", "HSE06 saddle search and single point, in our DFT code (180 atoms): 40 s on one H200.", "r²SCAN relaxation and single point, in our DFT code (180 atoms): 328 s on 8 vCPUs (AMD EPYC).", "HSE06 relaxation and single point, in our DFT code (180 atoms): 26 s on one H200.", "the whole cell's rough r²SCAN force constants, by finite differences, in our DFT code, 2 runs (180 atoms): 225 to 271 s each on one H200.", "single point with r²SCAN, then the RPA, in our DFT code, 2 runs (180 atoms): 113 to 117 s each on one H200."]}